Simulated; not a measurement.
{"formula": "RbLi2Be2H7", "space_group": "Pnma", "property": "band gap", "method": {"name": "HSE06, without phonons or spin–orbit coupling, but for the values that name the coupling", "program": "dft", "known_error": "In our tests on crystals other than halides to which it gave 4 to 6 eV, HSE06 missed 14 measured band gaps by 0.4 eV on average, nearly always too narrow, and 28 edges of absorption by as much, either way."}, "notes": ["Coordinates of k are in the reciprocal axes of the conventional cell."], "structure": {"cell": {"a": 9.5, "b": 12.078, "c": 4.676}, "sites": [["Rb", "4c", 0.1291, 0.25, 0.2245], ["Li", "8d", 0.1309, 0.5093, 0.6893], ["Be", "8d", 0.1201, 0.6336, 0.2429], ["H", "4c", 0.3535, 0.25, 0.8186], ["H", "8d", 0.006, 0.1018, 0.6147], ["H", "8d", 0.1169, 0.6217, 0.9427], ["H", "8d", 0.2326, 0.5754, 0.3816]], "relaxed_in": "r²SCAN", "starting_structure": "a guess, made by putting other elements into another crystal's structure, and relaxing or resizing it with learned potentials"}, "values": {"band_gap_eV": 5.37, "gap_type": "indirect", "valence_top_at": "Γ", "conduction_bottom_at": "zone-boundary point k = (0, 0.5, 0.5)", "least_direct_gap_eV": 5.78, "least_direct_gap_at": "zone-boundary point k = (0, 0.5, 0.5)", "band_gap_with_spin_orbit_eV": 5.37}, "ground_state": {"method": "r²SCAN", "program": "dft", "energy_above_hull_meV_per_atom": 0, "band_gap_eV": 4.73, "magnetic_order": "none"}, "notes_on_the_results": {"notes": ["Spin–orbit coupling doesn't change the gap in r²SCAN on this structure, and so is taken not to change HSE06's.", "The remaining notes are on the crystal's structure and ground state.", "The crystal's relaxation began in space group Pc with 48 atoms in the primitive cell, and ended within 0.03 Å of the higher symmetry of space group Pnma."]}, "run_times": {"this_property": ["HSE06 single point with band energies (48 atoms, 12 k-points, bands at 4 k-points): 44 s on 16 vCPUs (Intel Xeon).", "r²SCAN+SOC single point with band energies (48 atoms, 16 k-points, with a search for the band edges over many further k-points): 43 s on 16 vCPUs (Intel Xeon).", "Together these used 23 vCPU-minutes.", "Of these, the runs added for a study of the band edges with spin–orbit coupling (methods run: r²SCAN+SOC) used 11 vCPU-minutes.", "A calculation may also rest on runs that weren't added for it."]}}